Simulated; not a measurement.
{"formula": "FrCeZnTe3", "space_group": "Cmcm", "property": "magnetic ordering temperature, exchange couplings and magnons", "method": {"name": "r²SCAN linear response, with a classical Monte Carlo", "program": "The DFT code and UppASD 6.0.2", "known_error": "Our tests had too few crystals with such spins to give its error."}, "notes": ["These values belong to the calculated collinear order, which may well not be the real one, and another order would have others.", "The spins are turned slightly, with all the electrons free to relax, and the energy is mapped on E = −Σ J e·e over pairs of unit vectors, so a positive J favours parallel spins.", "The response is on a k-mesh of 24 points, with 252 empty bands and a smearing of 0.05 eV.", "The Curie–Weiss temperature is much rougher than an ordering temperature, and can have the wrong sign where couplings compete.", "With the same couplings, quantum spins S would have mean-field and Curie–Weiss temperatures (S + 1)/S times as large as these classical ones.", "The remaining notes are on the crystal's structure and ground state.", "Nearly all the compounds of Fr from which the hull is built are copies of like elements' compounds, so a missing competing phase is likelier than usual.", "r²SCAN leaves the 4f electron of trivalent Ce at the Fermi level, which can make an insulator a metal. A partly filled 4f shell has several states in r²SCAN, and a calculation can end in one that is up to 0.1 eV per atom above the lowest.", "r²SCAN+rVV10 can choose the wrong magnetic order, or give one to a crystal that really has none."], "caution": "Some of these results are doubtful; see the notes after them.", "values": {"neel_temperature_K": null}, "structure": {"cell": {"a": 4.516, "b": 16.98, "c": 12.034}, "sites": [["Fr", "4c", 0, 0.2588, 0.25], ["Ce", "4a", 0, 0, 0], ["Zn", "4c", 0, 0.541, 0.25], ["Te", "4c", 0, 0.9447, 0.25], ["Te", "8f", 0, 0.3758, 0.5644]], "relaxed_in": "r²SCAN+rVV10", "starting_structure": "a guess, made by putting other elements into another crystal's structure, with its cell estimated from like compounds, by learned potentials and a fit to DFT's volumes"}, "ground_state": {"method": "r²SCAN+rVV10", "program": "dft", "energy_above_hull_meV_per_atom": 0, "magnetic_order": "antiferromagnetic", "kind_of_order_is_decided_in_this_method": false}, "notes_on_the_results": {"notes": ["Because of the f moments of Ce, none of the figures below is given as a value.", "In this calculation it is an insulator. Its spins are Ce 1.01 μB, with what they induce around them. Spin–orbit coupling is left out, and the functional describes the f moments of Ce badly, so what follows may be far from the truth.", "The chief couplings in meV, each with the first atom's number of such neighbours and how their spins lie: Ce–Ce −0.44 (2 at 4.52 Å, opposed), −0.37 (2 at 6.02 Å, opposed), −0.07 (2 at 9.03 Å, parallel).", "All of one atom's couplings add up to: Ce +1.48 meV. In such a sum each counts as positive where it favours this order. The model fades them out between 7 and 14 Å, and each sum is of the faded ones, though the chief couplings are given whole. In the model, parallel spins lie 1.6 meV per spin above this order, with the structure held.", "In the model this order is stable against every small turn, so no spiral, canting or other order lies lower.", "In a classical Monte Carlo (UppASD) it orders at 1.7 K, against 5.7 K in mean field. In one direction its order has next to no stiffness, since its layers or chains are hardly coupled or since couplings cancel, and a lone layer or chain of such spins never quite orders. So the Monte Carlo's figure is only an estimate: the temperature at which the order spreads across the finite sample that was simulated, or across one of its layers. Whether and where the real crystal orders would depend on its anisotropy and on quantum fluctuations, which are left out. The Curie–Weiss temperature is −6.9 K for these classical spins.", "Magnons, by UppASD's linear spin-wave theory without anisotropy: their band is 3.1 meV wide, and long waves travel at 1.9 km/s in the fastest direction. The long waves' speed in the slowest direction couldn't be settled.", "In our tests this response put near neighbours' couplings up to about 4 meV too far in favour of the order that it started from. With couplings as weak as these, that can decide whether the order is stable, and raise its temperature and its magnons' energies and speeds.", "The remaining notes are on the crystal's structure and ground state.", "The magnetic order is undecided, since the states that were compared may fill their orbitals differently.", "Beside the open 4f shell of trivalent Ce, the gap in r²SCAN+rVV10 usually opens at the 4f levels, and one of this size was typically a third of HSE06's in our tests."]}, "run_times": {"this_property": ["r²SCAN single point (24 atoms, 20 k-points, spin-polarised, light settings): 43 s on 16 vCPUs (Intel Xeon).", "r²SCAN single point with exchange couplings (24 atoms, 24 k-points, spin-polarised): 4.4 min on 32 vCPUs (AMD EPYC).", "UppASD, classical Heisenberg Monte Carlo temperature scan with the model's ground state and spin waves (4 spins and 92 couplings per cell, supercells of some thousands of spins): 26 s on 16 vCPUs (Intel Xeon).", "Together these used 2.7 vCPU-hours."]}}